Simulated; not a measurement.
{"film": "amorphous In–Ga–Zn oxide (In:Ga:Zn = 2:1:3)", "defect": "one F in place of an O", "series": "F atoms in place of O in amorphous In–Ga–Zn oxide (In:Ga:Zn = 2:1:3), from site to site", "method": "Plane-wave PAW DFT in our DFT code, at the one k-point (¼, ¼, ¼) and at the film's own fixed lattice. r²SCAN found the structures, with the middle of a smooth cutoff at 330 eV in the searches and then at 540 eV. HSE06, DD-PBE0 and HISS are single points at those structures, at 510 eV. DD-PBE0 has 1/ε∞ = 0.26 of exact exchange, by the film's calculated ε∞, and HISS is a double range-separated hybrid. An even number of electrons was relaxed without spin, and then tested for a lower magnetic state in r²SCAN, but not in the hybrids. \"HSE06, relaxed\" is no single point, but has each structure converged again in HSE06. At each charge DFT relaxed starting structures about the site. Where a first round of those gave a form of the wanted sort, with an even number of electrons, a learned potential proposed more. The lowest form of that sort was taken, which needn't be the lowest in the cell. Where hops were searched, it then settled, step by step, into any lower minimum that it reaches with its charge kept, either over less than 0.2 eV or, if that minimum is no hop away, by a way no higher than its lowest hop. The film wasn't annealed about it. At +1 it's the ion F⁻ at the chosen O's site, or within 2.5 Å of it. At −1, r²SCAN searched for a form that traps two further electrons on metals, of which one lies within 4.2 Å of that site or of the ion. Where there is none, or the level (+1/−1) lies over the conduction edge, it's a shallow donor as far as this search shows, and any such trap is at most metastable. Its starts had the ion at or beside its site, so that form and level are for an ion that has had no time to diffuse away. Parting into a neutral vacancy and a distant ion is often lower, and is estimated apart, where both were calculated. That adds the vacancy's formation energy to that of the added ion that is its cell's lowest in r²SCAN, with no interaction or barrier. Charge 0 wasn't searched, since all three traps of one electron that we tested gave it to the band in a larger cell. A hop moves the defect by over 1.5 Å, or changes which anions are bonded to each other. It keeps its charge all the way, and in r²SCAN has a barrier back of at least 0.15 eV. Ways on which the charge leaves for a band weren't aimed at, and don't count. A move of under 2.5 Å counts only if the ion both loses a metal and gains one. Changing places with an O was hardly searched. A hop may only cross the void that it's in, and leaving that can take several times as much, so the lowest doesn't show how mobile it is. Its hops were aimed at places between the film's atoms. Most leave its own site vacant, though an O may move in. Those by way of a second vacancy, which may be far lower, weren't searched. A hop's barrier is r²SCAN's highest saddle over the start, with no zero-point energy or correction for images. Where it has several, those within 0.1 eV of that one were tested too, and some lower ones, as where its prefactor is large. Its rate adds the waiting time over any of them that lengthens the wait by a quarter or more in some method. An untested one may still be the slowest. A rate is along that one way, and counts no time in any minimum but the start. A hop's end may fall further. A single hop may be undone, so these aren't the activation energies of diffusion. Climbing-image nudged elastic bands (NEBs) ran towards the likeliest neighbouring minima. A saddle was sought at each hump, and any that converged was relaxed down both sides, until saddles, or NEBs with no hump, joined the two ends, or a few rounds had run. The lowest hops found are given, with each sort of end in turn. Rates are from harmonic transition-state theory with quantum modes and no thermal expansion, times Skodje and Truhlar's tunnelling factor for a parabolic barrier. A prefactor is one saddle's rate divided by exp(−barrier/kT), so it includes the zero-point energy, which the barrier leaves out. Every method's rate has r²SCAN's prefactor, in which any other mode within 15 cm⁻¹ of zero counts as 15. The modes are the whole cell's, at the lower cutoff. Structures and charges are r²SCAN's. A way that was still unjoined after a few rounds of NEBs was dropped, unless those put it under every joined hop, in which case more were run. In, Ga and Zn count as bonded to O, F or N within 2.65, 2.35 and 2.5 Å, and to Cl within 0.35 more. Two anions are bonded within 2.1 Å, or 2.3 with Cl. A metal's count of O leaves out an added O₂. Its bond to O is broken or made if it passes that length by 0.15 Å on both sides.", "film's_making": "The film is modelled by 7 cubic, periodic and stoichiometric cells of 162 atoms, with no surface and no hydrogen of their own. A learned potential cooled each from a melt, at 10 K/ps from 1,900 to 700 K, at no pressure. 3 more of this film's cells were dropped for beginning to crystallise. r²SCAN relaxed the cells to zero pressure, though a cube keeps a shear stress of about 1 GPa, and aged them: it put a vacancy (neutral, and +2) or a proton at each O, or a hydride beside each metal atom, relaxed, undid that and relaxed again, and kept any form that was over 0.04 eV lower with no O–O or metal–metal bond. A wider search can still find lower ones. A sputtered or ALD film isn't made so, and its structure may differ.", "known_errors": "At 14 sites of seven such defects in two compositions, r²SCAN's search was repeated with about twice the starts and paths. Two, of F and Cl in an O's place, found lower starts and hadn't ended. Of the others' 14 lowest barriers, eight stayed within 0.05 eV, and six fell, by 3 to 23%, so a lower hop is often missed. Converged again in cells four times as large, in r²SCAN at the lower cutoff, 13 barriers moved by 0.06 eV (root mean square; 4% of their mean), and one of them by about 20%. Another, which moves 26 atoms, didn't converge there. At the same structures, 94 r²SCAN barriers, none of them O₂'s, differed in VASP by 0.05 eV (root mean square; 4% of their mean), and the oxide ion's by 9%. Against the RPA at the same structures, 131 barriers of F, Cl, N₂ and the oxide ion differed by 8% in r²SCAN, 4% in HSE06, 5% in DD-PBE0 and 14% in HISS (root mean squares, over their mean of 1.3 eV). These defects' prefactors weren't tested, and nor was the harmonic approximation.", "lab_check": "We know of no measured barrier or rate that is surely this defect's, so these values are unchecked.", "cell": {"atoms": "In24 Ga12 Zn36 O90", "side_Å": 12.56, "film's_density_g/cm³": 6.06}, "site": "cell 1, site 117 (In2Zn), an O that was chosen at random, apart from its cell's others", "charges": [{"charge": "+1", "start": {"it_is": "a fluoride ion", "its_anions": [{"atom": "F", "its_metals_(and_how_many_O_each_has)": "Zn at 2.05 Å (4 O), In at 2.13 Å (5 O), In at 2.26 Å (5 O)", "Bader_charge_e": -0.79}]}, "search": "18 relaxations at neighbouring places, 13 NEBs and 11 saddles, some of which may be the same", "hops": [{"hop": "F changes places with an O", "its_move_Å": 3.04, "its_metals": {"kept": "In", "lost": "InZn", "gained": "InZn"}, "from_its_site_at_the_start_and_the_end_Å": [0.1, 3.0], "an_O_ends_within_1_Å_of_where_it_was": true, "saddles_on_the_way": 2, "film's_change": {"furthest_move": "F by 3.04 Å", "move_over_0.5_Å": "1 F, 3 O and 1 Zn", "bonds_broken": "1 In–O, 1 Ga–O and 3 Zn–O", "bonds_made": "3 In–O and 2 Zn–O"}, "saddle": {"its_unstable_mode_moves_most": "F", "its_anions": [{"atom": "F", "its_metals_(and_how_many_O_each_has)": "Zn at 2.02 Å (4 O), Zn at 2.21 Å (5 O), Zn at 2.41 Å (4 O)", "Bader_charge_e": -0.79}], "atoms_within_3.5_Å_of_the_moving_F_xyz": "F 0.00 0.00 0.00; Zn 0.88 -1.80 -0.27; Zn 1.16 0.80 1.70; Zn 0.68 2.24 -0.59; O 2.19 1.24 0.00; O -0.38 -1.29 -2.15; O 1.14 -1.50 1.78; O -0.49 2.33 1.04; O -2.68 -0.11 0.16; In -2.06 -1.69 -0.99; O 1.44 1.20 -2.47; In -2.42 1.93 0.28; Ga 2.83 0.13 -1.53; O 2.80 -1.56 -0.69; In -0.48 0.44 -3.30", "imaginary_wavenumber_cm⁻¹": 38}, "end": {"it_is": "a fluoride ion", "its_anions": [{"atom": "F", "its_metals_(and_how_many_O_each_has)": "Zn at 2.01 Å (3 O), In at 2.16 Å (4 O), In at 2.60 Å (5 O)", "Bader_charge_e": -0.79}]}, "end_over_the_start_eV": {"r²SCAN": 0.19, "HSE06": 0.14, "DD-PBE0": 0.14, "HISS": 0.12, "HSE06, relaxed": 0.14}, "barrier_eV": {"r²SCAN": 2.51, "HSE06": 2.56, "DD-PBE0": 2.58, "HISS": 2.78, "HSE06, relaxed": 2.56}, "barrier's_range_across_methods": {"eV": 0.27, "percent_of_their_mean": 10}, "zero-point_change_eV": -0.03, "other_saddles_that_slow_it": [{"over_r²SCAN's_highest_eV": {"r²SCAN": -0.04, "HSE06": -0.16, "DD-PBE0": -0.18, "HISS": -0.34}, "imaginary_wavenumber_cm⁻¹": 74, "zero-point_change_eV": 0.04, "prefactor_THz": {"100 °C": 0.44, "250 °C": 0.56, "400 °C": 0.63}}], "rates": {"100 °C": {"prefactor_THz": 120.0, "log10_of_the_rate_per_second": {"r²SCAN": -21.8, "HSE06": -21.0, "DD-PBE0": -21.1, "HISS": -23.4, "HSE06, relaxed": -20.9}, "range_in_decades": 2.5}, "250 °C": {"prefactor_THz": 120.0, "log10_of_the_rate_per_second": {"r²SCAN": -12.1, "HSE06": -11.4, "DD-PBE0": -11.5, "HISS": -12.7, "HSE06, relaxed": -11.4}, "range_in_decades": 1.3}, "400 °C": {"prefactor_THz": 120.0, "log10_of_the_rate_per_second": {"r²SCAN": -6.7, "HSE06": -6.2, "DD-PBE0": -6.2, "HISS": -6.9, "HSE06, relaxed": -6.2}, "range_in_decades": 0.8}}, "notes": ["Its rates count the other saddle given too, while the barrier and the prefactor beside them are those of r²SCAN's highest alone. A height over it is from single points at both saddles, as the search left them, with spin tested only at a narrow gap. Relaxed HSE06 takes HSE06's."]}], "barriers_of_the_other_hops_that_were_found,_in_r²SCAN_at_the_lower_cutoff_eV": [3.18, 3.45]}], "note_on_the_runs": "A run of rough relaxations has up to four, with the time of all and the steps of the longest.", "run_times": ["rough r²SCAN relaxations of a search, in our DFT code, 5 runs (162 atoms): 421 to 706 s each on 4 vCPUs (AMD EPYC, AMD EPYC 9755).", "rough r²SCAN bands, with their saddles and descents, in our DFT code, 13 runs (162 atoms): 228 to 7,276 s each on 4 vCPUs (AMD EPYC, AMD EPYC 9755, Intel Xeon).", "r²SCAN saddle search and single point, in our DFT code (162 atoms): 330 s on 8 vCPUs (AMD EPYC 9755).", "single points in HSE06, DD-PBE0, HISS, with the search for lower states, in our DFT code, 2 runs (162 atoms): 592 to 622 s each on 16 vCPUs (AMD EPYC).", "HSE06 saddle search and single point, in our DFT code (162 atoms): 1,235 s on 16 vCPUs (Intel Xeon).", "r²SCAN relaxation and single point, in our DFT code (162 atoms): 218 s on 8 vCPUs (AMD EPYC).", "HSE06 relaxation and single point, in our DFT code (162 atoms): 593 s on 16 vCPUs (Intel Xeon).", "the whole cell's rough r²SCAN force constants, by finite differences, in our DFT code, 2 runs (162 atoms): 11,994 to 13,549 s each on 4 vCPUs (AMD EPYC 9755, Intel Xeon).", "the whole cell's rough r²SCAN force constants, by finite differences, in our DFT code (162 atoms): 211 s on one H100.", "single points in r²SCAN, HSE06, DD-PBE0, HISS, with the search for lower states, in our DFT code, 2 runs (162 atoms): 40 to 43 s each on one H100."]}